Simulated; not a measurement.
{"film": "amorphous In–Zn oxide (In:Zn = 1:1)", "defect": "one F in place of an O", "series": "F atoms in place of O in amorphous In–Zn oxide (In:Zn = 1:1), from site to site", "method": "Plane-wave PAW DFT in our DFT code, at the one k-point (¼, ¼, ¼) and at the film's own fixed lattice. r²SCAN found the structures, with the middle of a smooth cutoff at 330 eV in the searches and then at 540 eV. HSE06, DD-PBE0 and HISS are single points at those structures, at 510 eV. DD-PBE0 has 1/ε∞ = 0.248 of exact exchange, by the film's calculated ε∞, and HISS is a double range-separated hybrid. An even number of electrons was relaxed without spin, and then tested for a lower magnetic state in r²SCAN, but not in the hybrids. \"HSE06, relaxed\" is no single point, but has each structure converged again in HSE06. At each charge DFT relaxed starting structures about the site. Where a first round of those gave a form of the wanted sort, with an even number of electrons, a learned potential proposed more. The lowest form of that sort was taken, which needn't be the lowest in the cell. Where hops were searched, it then settled, step by step, into any lower minimum that it reaches with its charge kept, either over less than 0.2 eV or, if that minimum is no hop away, by a way no higher than its lowest hop. The film wasn't annealed about it. At +1 it's the ion F⁻ at the chosen O's site, or within 2.5 Å of it. At −1, r²SCAN searched for a form that traps two further electrons on metals, of which one lies within 4.2 Å of that site or of the ion. Where there is none, or the level (+1/−1) lies over the conduction edge, it's a shallow donor as far as this search shows, and any such trap is at most metastable. Its starts had the ion at or beside its site, so that form and level are for an ion that has had no time to diffuse away. Parting into a neutral vacancy and a distant ion is often lower, and is estimated apart, where both were calculated. That adds the vacancy's formation energy to that of the added ion that is its cell's lowest in r²SCAN, with no interaction or barrier. Charge 0 wasn't searched, since all three traps of one electron that we tested gave it to the band in a larger cell. A hop moves the defect by over 1.5 Å, or changes which anions are bonded to each other. It keeps its charge all the way, and in r²SCAN has a barrier back of at least 0.15 eV. Ways on which the charge leaves for a band weren't aimed at, and don't count. A move of under 2.5 Å counts only if the ion both loses a metal and gains one. Changing places with an O was hardly searched. A hop may only cross the void that it's in, and leaving that can take several times as much, so the lowest doesn't show how mobile it is. Its hops were aimed at places between the film's atoms. Most leave its own site vacant, though an O may move in. Those by way of a second vacancy, which may be far lower, weren't searched. A hop's barrier is r²SCAN's highest saddle over the start, with no zero-point energy or correction for images. Where it has several, those within 0.1 eV of that one were tested too, and some lower ones, as where its prefactor is large. Its rate adds the waiting time over any of them that lengthens the wait by a quarter or more in some method. An untested one may still be the slowest. A rate is along that one way, and counts no time in any minimum but the start. A hop's end may fall further. A single hop may be undone, so these aren't the activation energies of diffusion. Climbing-image nudged elastic bands (NEBs) ran towards the likeliest neighbouring minima. A saddle was sought at each hump, and any that converged was relaxed down both sides, until saddles, or NEBs with no hump, joined the two ends, or a few rounds had run. The lowest hops found are given, with each sort of end in turn. Rates are from harmonic transition-state theory with quantum modes and no thermal expansion, times Skodje and Truhlar's tunnelling factor for a parabolic barrier. A prefactor is one saddle's rate divided by exp(−barrier/kT), so it includes the zero-point energy, which the barrier leaves out. Every method's rate has r²SCAN's prefactor, in which any other mode within 15 cm⁻¹ of zero counts as 15. The modes are the whole cell's, at the lower cutoff. Structures and charges are r²SCAN's. A way that was still unjoined after a few rounds of NEBs was dropped, unless those put it under every joined hop, in which case more were run. In, Ga and Zn count as bonded to O, F or N within 2.65, 2.35 and 2.5 Å, and to Cl within 0.35 more. Two anions are bonded within 2.1 Å, or 2.3 with Cl. A metal's count of O leaves out an added O₂. Its bond to O is broken or made if it passes that length by 0.15 Å on both sides.", "film's_making": "The film is modelled by 7 cubic, periodic and stoichiometric cells of 162 atoms, with no surface and no hydrogen of their own. A learned potential cooled each from a melt, at 10 K/ps from 1,900 to 700 K, at no pressure. 5 more of this film's cells were dropped for beginning to crystallise. r²SCAN relaxed the cells to zero pressure, though a cube keeps a shear stress of about 1 GPa, and aged them: it put a vacancy (neutral, and +2) or a proton at each O, or a hydride beside each metal atom, relaxed, undid that and relaxed again, and kept any form that was over 0.04 eV lower with no O–O or metal–metal bond. A wider search can still find lower ones. A sputtered or ALD film isn't made so, and its structure may differ.", "known_errors": "At 14 sites of seven such defects in two compositions, r²SCAN's search was repeated with about twice the starts and paths. Two, of F and Cl in an O's place, found lower starts and hadn't ended. Of the others' 14 lowest barriers, eight stayed within 0.05 eV, and six fell, by 3 to 23%, so a lower hop is often missed. Converged again in cells four times as large, in r²SCAN at the lower cutoff, 13 barriers moved by 0.06 eV (root mean square; 4% of their mean), and one of them by about 20%. Another, which moves 26 atoms, didn't converge there. At the same structures, 94 r²SCAN barriers, none of them O₂'s, differed in VASP by 0.05 eV (root mean square; 4% of their mean), and the oxide ion's by 9%. Against the RPA at the same structures, 131 barriers of F, Cl, N₂ and the oxide ion differed by 8% in r²SCAN, 4% in HSE06, 5% in DD-PBE0 and 14% in HISS (root mean squares, over their mean of 1.3 eV). These defects' prefactors weren't tested, and nor was the harmonic approximation.", "lab_check": "We know of no measured barrier or rate that is surely this defect's, so these values are unchecked.", "cell": {"atoms": "In36 Zn36 O90", "side_Å": 12.82, "film's_density_g/cm³": 6.32}, "site": "cell 1, site 97 (In2Zn), an O that was chosen at random, apart from its cell's others", "charges": [{"charge": "+1", "start": {"it_is": "a fluoride ion", "its_anions": [{"atom": "F", "its_metals_(and_how_many_O_each_has)": "Zn at 2.10 Å (4 O), In at 2.19 Å (4 O), In at 2.25 Å (5 O)", "Bader_charge_e": -0.8}]}, "search": "36 relaxations at neighbouring places, 25 NEBs and 19 saddles, some of which may be the same", "hops": [{"hop": "F moves to another place", "its_move_Å": 3.27, "its_metals": {"kept": "none", "lost": "In2Zn", "gained": "InZn"}, "from_its_site_at_the_start_and_the_end_Å": [0.4, 3.7], "an_O_ends_within_1_Å_of_where_it_was": false, "saddles_on_the_way": 1, "film's_change": {"furthest_move": "F by 3.27 Å", "move_over_0.5_Å": "1 F, 1 In, 2 O and 1 Zn", "bonds_broken": "1 In–O and 1 Zn–O", "bonds_made": "3 In–O and 3 Zn–O"}, "saddle": {"its_unstable_mode_moves_most": "F", "its_anions": [{"atom": "F", "its_metals_(and_how_many_O_each_has)": "Zn at 2.00 Å (3 O), In at 2.40 Å (4 O)", "Bader_charge_e": -0.81}], "atoms_within_3.5_Å_of_the_moving_F_xyz": "F 0.00 0.00 0.00; Zn -0.55 1.73 0.83; In -0.89 -1.55 -1.60; O 0.55 2.41 -0.65; O -1.55 -2.03 0.29; In 1.84 -0.22 2.20; O 1.02 -2.38 -1.34; Zn 2.39 1.78 -0.63; O -1.83 1.16 2.18; O 1.79 -2.08 1.45; O 1.84 0.82 -2.45; In -2.65 -0.80 1.76; Zn 2.16 -1.07 -2.26; O 3.17 0.89 0.88; O -2.61 -0.51 -2.15; O 1.02 1.69 2.87; In -0.07 -3.16 1.49", "imaginary_wavenumber_cm⁻¹": 122}, "end": {"it_is": "a fluoride ion", "its_anions": [{"atom": "F", "its_metals_(and_how_many_O_each_has)": "Zn at 1.96 Å (4 O), In at 2.14 Å (5 O)", "Bader_charge_e": -0.79}]}, "end_over_the_start_eV": {"r²SCAN": 1.31, "HSE06": 1.47, "DD-PBE0": 1.48, "HISS": 1.74, "HSE06, relaxed": 1.47}, "barrier_eV": {"r²SCAN": 1.7, "HSE06": 1.88, "DD-PBE0": 1.88, "HISS": 2.16, "HSE06, relaxed": 1.87}, "barrier's_range_across_methods": {"eV": 0.46, "percent_of_their_mean": 24}, "zero-point_change_eV": -0.08, "rates": {"100 °C": {"prefactor_THz": 760.0, "log10_of_the_rate_per_second": {"r²SCAN": -8.1, "HSE06": -10.5, "DD-PBE0": -10.5, "HISS": -14.3, "HSE06, relaxed": -10.4}, "range_in_decades": 6.2}, "250 °C": {"prefactor_THz": 590.0, "log10_of_the_rate_per_second": {"r²SCAN": -1.6, "HSE06": -3.3, "DD-PBE0": -3.3, "HISS": -6.0, "HSE06, relaxed": -3.2}, "range_in_decades": 4.4}, "400 °C": {"prefactor_THz": 530.0, "log10_of_the_rate_per_second": {"r²SCAN": 2.0, "HSE06": 0.7, "DD-PBE0": 0.7, "HISS": -1.4, "HSE06, relaxed": 0.7}, "range_in_decades": 3.4}}}], "barriers_of_the_other_hops_that_were_found,_in_r²SCAN_at_the_lower_cutoff_eV": [2.41, 2.74, 2.98], "notes": ["While its hops were searched, it settled 0.09 eV under the first search's lowest form, in r²SCAN, and they start from there."]}], "note_on_the_runs": "A run of rough relaxations has up to four, with the time of all and the steps of the longest.", "run_times": ["rough r²SCAN relaxations of a search, in our DFT code, 10 runs (162 atoms): 448 to 1,622 s each on 4 vCPUs (AMD EPYC, Intel Xeon).", "rough r²SCAN bands, with their saddles and descents, in our DFT code, 25 runs (162 atoms): 141 to 5,031 s each on 4 vCPUs (AMD EPYC, Intel Xeon).", "r²SCAN saddle search and single point, in our DFT code (162 atoms): 480 s on 8 vCPUs (AMD EPYC).", "single points in HSE06, DD-PBE0, HISS, with the search for lower states, in our DFT code, 2 runs (162 atoms): 40 to 46 s each on one H100.", "HSE06 saddle search and single point, in our DFT code (162 atoms): 28 s on one H100.", "r²SCAN relaxation and single point, in our DFT code (162 atoms): 490 s on 8 vCPUs (Intel Xeon).", "HSE06 relaxation and single point, in our DFT code (162 atoms): 25 s on one H100.", "the whole cell's rough r²SCAN force constants, by finite differences, in our DFT code, 2 runs (162 atoms): 181 to 197 s each on one H100."]}